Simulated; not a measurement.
{"subject": "a clean grain boundary", "material": "Ge (diamond)", "boundary": "Σ83 (735)[11-2] symmetric tilt boundary", "method": "Plane-wave PAW DFT in our DFT code, at 0 K, without vibrations or spin–orbit coupling. The cell is a periodic bicrystal of 208 atoms, with two equivalent boundaries about 16 Å apart. r²SCAN relaxed its atoms (to 0.01 eV/Å, from a shaken start in place of the program's test for saddles) and its third vector, with the other two held at r²SCAN's bulk lattice. The boundary's energy is the bicrystal's excess over the perfect crystal, on the same k-points in the plane. The work of separation is the energy to part one boundary into two faces in the same repeat, so it has no plastic work and no larger reconstruction. The faces are as the cut leaves them, and may keep part of the boundary. r²SCAN relaxed the faces on a coarser mesh, and their energy is on the bicrystal's. The values in HSE06 and PBEsol are single points on r²SCAN's structures, scaled evenly to each method's own bulk volume. The bicrystal's mesh has 4 k-points (2 in HSE06), a Gaussian smearing of 0.01 eV is extrapolated to none, and the smooth cutoff's middle is 450 eV in r²SCAN, 300 eV in HSE06 and 450 eV in PBEsol. The search for lower electronic states was on for these energies.", "search": "Potentials only proposed the structures. 3,743 trials, many with annealing, varied the grains' slide and the boundary's number of atoms, in repeats of up to 2 coincidence cells. Most ran on Tersoff's and Kumagai's potentials for silicon, scaled to this lattice, and the learned potential PET-MAD ranked the best. The first two searches, which were independent, ended on the same energy. r²SCAN relaxed 5 candidates, and this is the lowest that ended soundly, or the simplest within 0.003 J/m² plus 0.7% of it. The cut is the weakest that the potential found among 131 flat and wavy ones, with the two weakest compared in r²SCAN.", "lab_check": "Our energies of semiconductors' boundaries have no lab check, as we found no usable measurement in Si or Ge.", "our_tests": "These are of samples from all our crystals. Of 62 boundaries searched again, about three times as long and from other seeds, 4 fell by 3 to 5% in energy and no other by over 1%. In 30, grains 1.7 times as thick changed the energy by 1.3% on average (at most 6.5%), and the excess volume by 0.03 Å (10% of its mean). Relaxing 13 again, with no symmetry and the program's own tolerances and test for saddles, left 12 within 0.5%, while one grain of the other transformed. On six, VASP's r²SCAN was within 3% of our DFT code's in the work of separation, and in the energy within 4%, or 0.003 J/m² for a twin of 0.02.", "doubts": ["Its work of separation is an upper bound, as a larger repeat or a further search may find a weaker cut.", "Some of these results are doubtful; see the notes after them."], "geometry": {"relation": "The upper grain is the lower one turned by 180° about the boundary's normal.", "disorientation_deg": 42.7, "lower_grain's_directions": {"x": "[11-2]", "y": "[-11 19 4]"}, "r²SCAN_lattice_constants_A": [5.677, 5.677, 5.677], "in_series": ["symmetric tilt about [11-2], at 143.8° (the tilt angle, which is 0° on (1-10))"]}, "boundary_energy_J_m2": {"r²SCAN": 0.789, "HSE06": 0.792, "PBEsol": 0.663}, "work_of_separation_J_m2": {"r²SCAN": 1.63, "HSE06": 1.57, "PBEsol": 1.53}, "agreement": "The methods agree on the sign of the boundary's energy, and span 16% of r²SCAN's value. The methods agree on the sign of the work of separation, and span 6% of r²SCAN's value.", "r²SCAN_plain_faces": {"about": "r²SCAN relaxed the perfect crystal's slab, 14 Å thick or more and in its smallest repeat, at the flat cut on this plane that the potential found weakest. Where the grains' planes differ, it's the mean of their two slabs. The work to those faces is the work of that cleaving less the boundary's energy.", "work_of_cleaving_the_perfect_crystal_J_m2": 2.36, "work_of_separation_to_those_faces_J_m2": 1.57}, "r²SCAN_form": {"about": "A bond joins atoms within 3.07 Å. An atom is disturbed if its nearest shells, of twelve or more atoms, lie, as a root mean square, over a tenth of the shortest bond from their places in either grain. A hole's radius is the distance from its middle to the nearest nucleus. Counts are for one boundary.", "excess_volume_A3_per_A2": 0.1, "repeat_in_coincidence_cells": 2, "repeat's_area_A2": 146.8, "the_boundary's_plane_is": "no mirror or glide plane", "disturbed_atoms_per_nm2": 35.4, "net_bonds_missing_per_nm2": 0.0, "bonds_cut_in_separation_per_nm2": 8.2, "shortest_distances_A": {"bicrystal": {"Ge–Ge": 2.36}, "bulk": {"Ge–Ge": 2.46}}, "roomiest_hole's_radius_A": {"bicrystal": 2.93, "bulk": 2.46}}, "r²SCAN_sites": {"about": "The 12 most disturbed of the boundary's unlike sites, and then the bulk's.", "columns": ["element", "height_over_the_boundary_A", "in_each_repeat", "bonds", "shortest_bond_A", "mean_bond_A", "voronoi_volume_A3", "bader_charge_e", "moment_muB"], "rows": [["Ge", -0.82, 1, 4, 2.42, 2.47, 24.6, -0.03, 0.0], ["Ge", -0.88, 1, 4, 2.37, 2.42, 21.1, -0.03, 0.0], ["Ge", 0.54, 1, 4, 2.41, 2.58, 23.5, -0.03, -0.03], ["Ge", 0.35, 1, 3, 2.39, 2.42, 25.8, -0.04, 0.33], ["Ge", 0.82, 1, 4, 2.43, 2.45, 23.2, 0.0, 0.0], ["Ge", -0.53, 1, 4, 2.47, 2.52, 23.8, 0.02, -0.01], ["Ge", -0.34, 1, 4, 2.38, 2.41, 21.2, -0.03, 0.0], ["Ge", -0.83, 1, 4, 2.46, 2.56, 27.2, 0.02, 0.0], ["Ge", -0.32, 1, 4, 2.47, 2.51, 22.8, 0.01, 0.02], ["Ge", 1.95, 1, 5, 2.49, 2.67, 23.4, 0.07, 0.0], ["Ge", -1.15, 1, 4, 2.46, 2.47, 23.5, -0.02, 0.0], ["Ge", -0.74, 1, 4, 2.42, 2.45, 23.2, -0.01, 0.01], ["Ge", "bulk", null, 4, 2.46, 2.46, 22.9, 0.0, 0.0]]}, "band_edges_eV": {"about": "The bicrystal's levels are of its sampled k-points alone, which can miss their extremes by tenths of an eV, and a level within about 0.05 eV of an edge can't be told from it. The grains' edges are the perfect crystal's, aligned by the potentials at the atoms in their middles, and where the grains differ, the edge nearer to midgap is taken, and their offset alone narrows the cell's gap. A level beyond its edge, or a gap wider than the crystal's, comes from that sampling or the thin grains, and means only that no level was found in the gap there.", "r²SCAN": {"gap": 0.0, "the_perfect_crystal's_gap": 0.35}, "HSE06": {"gap": 0.0, "the_perfect_crystal's_gap": 0.71}}, "r²SCAN_other_forms": [{"repeat_in_coincidence_cells": 2, "boundary_energy_J_m2": 0.807, "excess_volume_A3_per_A2": 0.13}, {"repeat_in_coincidence_cells": 1, "boundary_energy_J_m2": 0.811, "excess_volume_A3_per_A2": 0.08}], "r²SCAN_structure": {"about": "The relaxed bicrystal, in Cartesian Å. One boundary lies at z = 16.30, and the other at about 0.", "cell": [[13.905, 0.0, 0.0], [-1.159, 10.557, 0.0], [0.0, 0.0, 32.603]], "atoms": ["Ge 4.21 5.02 0.35", "Ge 7.68 3.16 0.39", "Ge 11.04 5.37 0.54", "Ge 6.60 5.35 0.79", "Ge -0.43 5.37 0.82", "Ge 0.59 3.17 0.93", "Ge 4.28 1.32 1.28", "Ge 11.17 1.33 1.44", "Ge 9.95 3.43 1.46", "Ge 6.63 9.89 1.55", "Ge 2.96 3.37 1.55", "Ge 6.63 1.51 1.88", "Ge 10.31 7.89 1.95", "Ge -0.26 10.14 2.05", "Ge 3.20 8.10 2.22", "Ge 13.43 1.59 2.41", "Ge 8.91 10.03 2.54", "Ge 2.05 10.27 2.78", "Ge 6.67 6.18 3.08", "Ge -0.27 6.20 3.10", "Ge 5.48 8.34 3.12", "Ge 12.44 8.33 3.15", "Ge 9.01 6.46 3.73", "Ge 2.06 6.44 3.75", "Ge 10.02 4.21 3.79", "Ge 3.13 4.23 3.80", "Ge 6.65 2.30 4.27", "Ge 5.49 4.48 4.45", "Ge 12.38 4.56 4.50", "Ge 13.51 2.40 4.63", "Ge 10.05 0.35 4.92", "Ge 3.20 0.47 5.06", "Ge 8.91 2.54 5.18", "Ge 1.98 2.60 5.21", "Ge 5.47 9.08 5.52", "Ge 12.40 9.09 5.52", "Ge 5.52 0.70 5.78", "Ge 12.33 0.65 5.83", "Ge 2.03 7.21 6.11", "Ge 8.95 7.19 6.11", "Ge 0.83 9.35 6.31", "Ge 7.75 9.32 6.41", "Ge 5.47 5.24 6.79", "Ge 12.39 5.31 6.83", "Ge 4.33 7.42 6.95", "Ge 11.24 7.46 6.95", "Ge 1.99 3.39 7.48", "Ge 8.90 3.32 7.52", "Ge 0.85 5.56 7.53", "Ge 7.79 5.53 7.54", "Ge 5.50 1.45 8.14", "Ge 12.37 1.44 8.14", "Ge 11.23 3.62 8.22", "Ge 4.31 3.61 8.22", "Ge 0.87 10.14 8.61", "Ge 7.75 10.08 8.79", "Ge 0.83 1.71 8.81", "Ge 7.77 1.69 9.01", "Ge 11.23 8.21 9.28", "Ge 4.31 8.16 9.33", "Ge 3.17 10.33 9.53", "Ge 10.07 10.35 9.55", "Ge 0.85 6.34 9.87", "Ge 7.76 6.29 9.90", "Ge -0.32 8.50 9.92", "Ge 6.58 8.44 10.23", "Ge 4.29 4.35 10.55", "Ge 11.23 4.39 10.55", "Ge 10.06 6.56 10.68", "Ge 3.14 6.53 10.76", "Ge 0.86 2.51 11.11", "Ge -0.33 4.65 11.21", "Ge 6.60 4.61 11.28", "Ge 7.76 2.44 11.39", "Ge 11.27 0.58 11.87", "Ge 4.35 0.51 11.94", "Ge 3.19 2.66 11.94", "Ge 10.12 2.73 12.01", "Ge -0.29 9.33 12.17", "Ge 13.62 0.94 12.54", "Ge 6.56 9.19 12.66", "Ge 6.61 0.82 12.96", "Ge 10.07 7.39 13.00", "Ge 3.13 7.25 13.15", "Ge 1.92 9.39 13.24", "Ge 8.91 9.53 13.29", "Ge 12.44 7.64 13.42", "Ge -0.30 5.49 13.48", "Ge 6.57 5.37 13.58", "Ge 5.39 7.49 14.10", "Ge 3.23 3.41 14.27", "Ge 8.89 5.67 14.28", "Ge 10.14 3.60 14.30", "Ge 1.96 5.50 14.41", "Ge 13.67 1.98 14.80", "Ge 12.43 4.05 15.05", "Ge 5.52 3.79 15.15", "Ge 12.68 8.87 15.42", "Ge 6.70 1.66 15.47", "Ge 1.05 9.94 15.49", "Ge 9.00 10.47 15.56", "Ge 2.03 1.85 15.77", "Ge 12.52 0.26 15.97", "Ge 9.10 2.12 15.98", "Ge 8.53 5.53 16.65", "Ge 5.06 7.39 16.69", "Ge 1.71 5.19 16.84", "Ge 6.14 5.21 17.09", "Ge 13.18 5.19 17.13", "Ge 12.15 7.39 17.24", "Ge 8.47 9.24 17.58", "Ge 1.58 9.23 17.74", "Ge 2.80 7.13 17.77", "Ge 6.12 0.67 17.85", "Ge 9.79 7.18 17.85", "Ge 6.12 9.04 18.18", "Ge 2.44 2.67 18.25", "Ge 13.01 0.41 18.35", "Ge 9.54 2.46 18.52", "Ge -0.69 8.96 18.71", "Ge 3.83 0.53 18.84", "Ge 10.69 0.29 19.08", "Ge 6.08 4.38 19.38", "Ge 13.01 4.36 19.40", "Ge 7.27 2.22 19.42", "Ge 0.31 2.23 19.45", "Ge 3.74 4.10 20.03", "Ge 10.68 4.12 20.05", "Ge 2.73 6.34 20.09", "Ge 9.62 6.33 20.10", "Ge 6.10 8.25 20.57", "Ge 7.26 6.08 20.75", "Ge 0.37 6.00 20.80", "Ge -0.77 8.16 20.93", "Ge 2.70 10.21 21.22", "Ge 9.54 10.08 21.36", "Ge 3.84 8.02 21.48", "Ge 10.77 7.96 21.51", "Ge 7.27 1.48 21.82", "Ge 0.35 1.46 21.82", "Ge 7.23 9.86 22.08", "Ge 0.42 9.91 22.13", "Ge 10.72 3.35 22.41", "Ge 3.79 3.36 22.41", "Ge 11.91 1.21 22.61", "Ge 4.99 1.24 22.71", "Ge 7.27 5.31 23.09", "Ge 0.35 5.25 23.13", "Ge 8.42 3.13 23.25", "Ge 1.51 3.10 23.26", "Ge 10.75 7.17 23.78", "Ge 3.84 7.24 23.82", "Ge 11.90 5.00 23.83", "Ge 4.96 5.03 23.85", "Ge 7.25 9.11 24.44", "Ge 0.38 9.12 24.44", "Ge 1.51 6.94 24.53", "Ge 8.43 6.95 24.53", "Ge 11.87 0.42 24.92", "Ge 5.00 0.48 25.09", "Ge 11.92 8.85 25.11", "Ge 4.97 8.87 25.31", "Ge 1.51 2.34 25.58", "Ge 8.43 2.39 25.63", "Ge 9.57 0.23 25.84", "Ge 2.67 0.20 25.85", "Ge 11.90 4.22 26.17", "Ge 4.99 4.27 26.20", "Ge 13.07 2.06 26.22", "Ge 6.17 2.12 26.53", "Ge 8.45 6.20 26.85", "Ge 1.52 6.16 26.85", "Ge 2.69 4.00 26.98", "Ge 9.60 4.03 27.06", "Ge 11.88 8.05 27.41", "Ge 13.07 5.91 27.51", "Ge 6.15 5.94 27.58", "Ge 4.99 8.12 27.69", "Ge 1.48 9.97 28.17", "Ge 8.40 10.05 28.24", "Ge 9.56 7.90 28.25", "Ge 2.62 7.83 28.31", "Ge 13.04 1.23 28.47", "Ge -0.88 9.62 28.84", "Ge 6.19 1.37 28.96", "Ge 6.13 9.74 29.26", "Ge 2.68 3.17 29.30", "Ge 9.61 3.31 29.45", "Ge 10.82 1.16 29.54", "Ge 3.84 1.03 29.59", "Ge 0.30 2.92 29.72", "Ge 13.05 5.07 29.78", "Ge 6.17 5.19 29.88", "Ge 7.36 3.07 30.40", "Ge 9.52 7.14 30.57", "Ge 3.86 4.89 30.58", "Ge 2.60 6.96 30.61", "Ge 10.78 5.05 30.72", "Ge -0.92 8.58 31.10", "Ge 0.32 6.51 31.35", "Ge 7.23 6.76 31.45", "Ge 0.07 1.68 31.72", "Ge 6.05 8.90 31.77", "Ge 11.70 0.62 31.79", "Ge 3.75 0.09 31.86", "Ge 10.71 8.70 32.07", "Ge 0.23 10.30 32.27", "Ge 3.64 8.44 32.28"]}, "notes_on_the_results": {"doubts": ["The grains are distorted even in their middles (an atom's neighbours lie up to 0.13 Å from their places), so the two boundaries interact. ", "Its other forms may differ from it only in their grains' thickness.", "In r²SCAN and HSE06 the bicrystal is spin-polarised.", "In r²SCAN the cleaved cell is spin-polarised."]}, "run_times": ["search for the boundary's low forms, on Tersoff's potential for silicon (in LAMMPS) and the learned potential PET-MAD, 2 runs: 1,071 to 1,411 s each on 16 vCPUs (AMD EPYC, Intel Xeon).", "search for the boundary's low forms, on Kumagai's potential for silicon (in LAMMPS) and the learned potential PET-MAD, 2 runs: 997 to 1,345 s each on 16 vCPUs (AMD EPYC).", "r²SCAN relaxation of the bulk, in our DFT code (2 atoms): 6 s on 16 vCPUs (AMD EPYC).", "r²SCAN relaxation of one form of the boundary, with single points of it and of the perfect crystal, in our DFT code, 5 runs (96 to 208 atoms): 272 to 623 s each on 16 vCPUs (AMD EPYC, Intel Xeon).", "r²SCAN single points of the bicrystal and the perfect crystal, in our DFT code (208 atoms): 6,876 s on 32 vCPUs (Intel Xeon).", "search for the weakest cut, on the learned potential PET-MAD (208 atoms): 241 s on 16 vCPUs (AMD EPYC).", "r²SCAN relaxation and single point of the cleaved cell, in our DFT code, 2 runs (208 atoms): 1,102 to 2,024 s each on 32 vCPUs (AMD EPYC, Intel Xeon).", "HSE06 relaxation of the bulk, in our DFT code (2 atoms): 26 s on 16 vCPUs (AMD EPYC).", "HSE06 single points of the bicrystal and the perfect crystal, in our DFT code (208 atoms): 93 s on one H100.", "HSE06 single point of the cleaved cell, in our DFT code (208 atoms): 54 s on one H100.", "PBEsol relaxation of the bulk, in our DFT code (2 atoms): 5 s on 16 vCPUs (AMD EPYC).", "PBEsol single points of the bicrystal and the perfect crystal, in our DFT code (208 atoms): 42 s on one H100.", "PBEsol single point of the cleaved cell, in our DFT code (208 atoms): 37 s on one H100.", "r²SCAN single points of the bicrystal and the perfect crystal, in our DFT code, 2 runs (100 to 196 atoms): 17 to 66 s each on one H100.", "search for the perfect crystal's weakest flat cut, on the learned potential PET-MAD (46 atoms): 44 s on 8 vCPUs (AMD EPYC).", "r²SCAN relaxation and single point of the cleaved cell, in our DFT code (46 atoms): 31 s on one H100."]}